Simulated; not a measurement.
{"material": "Fm-3m YSb(100) on P4₂/mnm ZnF₂(100)", "family": "metals on semiconductors and insulators", "design": {"substrate": "ZnF2", "film": "YSb", "fit": 1}, "method": "One abrupt interface between two stoichiometric slabs in vacuum, at 0 K, with the film strained to the substrate. Indices are on the axes of each space group's standard setting. Each crystal was relaxed beforehand in r²SCAN+rVV10 in VASP. The learned potential PET-MAD ranked its faces and endings, and with D3 chose the arrangement, and but for magnetic metals and some other magnets set the film's thinning and inner displacements and each slab's far face, which DFT holds as they are. r²SCAN+rVV10 in our DFT code (PAW, 480 eV, dipole correction) relaxed up to 6 Å on each side of the interface, and the same atoms of each slab alone, for up to three pairs of endings. The values are those of the pair with the highest work of separation less the cost of its two cuts, which is the potential's less what the bare slabs gain in DFT. Band edges are those of the unstrained bulk crystals in HSE06, plus any spin–orbit shift from r²SCAN in VASP, lined up by the atoms' potentials in each slab's middle, and followed to the interface along any field there.", "check_against_measurements": {"summary": "The barriers were compared with published measurements on 249 pairs, whatever face was measured and with a pair's two barriers related by its measured gap, and were 0.45 eV off for electrons and 0.53 for holes (root mean square), with the largest misses on wide gaps. Their differences between two substrates under one metal beat predicting none, though for electrons only narrowly without the gaps of over 5 eV, but those between two metals on one substrate didn't: they were 0.44 eV off against 0.38, though 70% of those measured at 0.2 eV or more had the right sign. The works were compared with those of 62 pairs, mostly from liquid drops on ceramics or glass and then raised by 28% (the median by which the solid metals' calculated surface energies exceed their liquids' measured surface tensions), and were 0.76 J/m² too high on average, most of all on nitrides, SiC and diamond, and their differences were worse than predicting none (1.04 against 0.54 J/m²). The dipole is unchecked. Where two metals' barriers were calculated to differ by 0.65 eV or more, the measured difference was typically a third of that, so a ranking of metals is the calculation's, and may not hold in real contacts. The 25 electron barriers that were calculated at 0.6 eV or less, with 1.5 eV or more for holes, were 0.5 eV too low on average. About a fifth of the library was added after this comparison: most of its magnets, ordered alloys and semimetals, every crystal of over 24 atoms, and those with Pr, Nd or a noble gas. Eleven electron barriers with those metals, seven of them Cr's, were then 0.77 eV off, or 0.43 without Cr on BN, which was 2.2 eV too low. Three more were stopped unfinished.", "properties": {"electron barrier": {"bar": "missed, with an error in a change of substrate of 0.63 eV, against a bar of 0.40 and 1.31 for predicting no change", "least_change_taken_as_resolved": "0.65 eV"}, "hole barrier": {"bar": "missed, with an error in a change of substrate of 0.80 eV, against a bar of 0.40 and 1.71 for predicting no change", "least_change_taken_as_resolved": "0.8 eV"}}, "failed": {"a barrier's change between two metals on one substrate": "an error of 0.44 eV, against a bar of 0.40 and 0.38 for predicting no change", "work of separation": "an error in a change of 1.04 J/m², against a bar of 0.45 and 0.54 for predicting no change"}}, "known_limit": "Against measurements of liquid metals on crystals with a gap, this method's works of separation did worse than predicting no change. They are those of ideal, clean faces, and can be many times the measured ones, above all on diamond, SiC and nitrides.", "warnings": ["Nothing tests how far the two crystals would react in time, or whether this interface could be grown. Other faces, endings or oxygen contents can give very different values."], "caution": "Some of these results are doubtful; see the notes after them.", "substrate": {"formula": "ZnF2", "space_group": "P4_2/mnm", "lattice_lengths_A": [4.683, 4.683, 3.132], "face": "(100)", "cells_in_the_ending": 1, "outer_planes_before_relaxing": "F, Zn at 0.9 Å, F at 1.8 Å, F at 2.3 Å", "on_the_relaxed_bare_face": "each element's outermost atom lies at a depth of 0.0 Å for F and 1.0 Å for Zn", "hse06_gap_eV": 6.15, "r2scan_rvv10_gap_without_spin_orbit_coupling_eV": 4.2, "spin_orbit_coupling_included": true, "bare_ionisation_energy_eV": 10.44, "bare_electron_affinity_eV": 4.29}, "film": {"formula": "YSb", "space_group": "Fm-3m", "lattice_lengths_A": [6.192, 6.192, 6.192], "face": "(100)", "cells_in_the_ending": 1, "outer_planes_before_relaxing": "YSb, YSb at 3.1 Å", "on_the_relaxed_bare_face": "each element's outermost atom lies at a depth of 0.0 Å for Sb and 0.2 Å for Y", "note": "The lattice lengths are the unstrained crystal's, and the bare levels the strained film's.", "bare_work_function_eV": 4.08}, "fit": "3 cells of YSb(100) on 4 of ZnF₂(100), with [001] along [001], in 58.7 Å² and 120 atoms; the film is strained by +1.2% and +0.8% in the plane and +0.0% along its normal", "values": {"electron_barrier_eV": 0.47, "hole_barrier_eV": 5.68, "work_of_separation_J_per_m2": 1.03, "shortest_distance_across_A": 2.09, "interface_dipole_eV": -0.68}, "standard_errors": {"electron_barrier_eV": 0.2, "hole_barrier_eV": 0.2, "interface_dipole_eV": 0.2}, "definitions": {"electron_barrier_eV": "The substrate's conduction edge less the Fermi level.", "hole_barrier_eV": "The Fermi level less the substrate's valence edge.", "work_of_separation_J_per_m2": "The energy to part the interface into two relaxed slabs, with the film still strained.", "shortest_distance_across_A": "The shortest distance between an atom of the substrate and one of the film.", "interface_dipole_eV": "How far joining raises the film's levels against the substrate's, from where a common vacuum level puts them.", "standard_errors": "Rough allowances for tied endings, a field in a slab, charge in r²SCAN's bands or a semimetal's gap on the k-mesh. They aren't statistical, and leave out the method's own error."}, "search": ["the learned potential PET-MAD, with D3's dispersion, relaxed 32 placings, and has a work of separation of 1.22 J/m² for this one", "ZnF₂ ends, before relaxing and in one cell of its face, in F, Zn at 0.9 Å, F at 1.8 Å, F at 2.3 Å", "YSb ends, before relaxing and in one cell of its face, in YSb, YSb at 3.1 Å"], "other_endings": [], "bonding": "shortest distance across 2.09 Å (Y–F, the film's atom first); contacts within 1.17 times their covalent radii and 0.7 Å of both atoms' shortest: Y–F 6.8 per nm² at 2.09–2.28 Å, Sb–Zn 5.1 per nm² at 2.56–2.77 Å", "structure": {"cell_A": [[-6.264, 0.0, 0.0], [-3.132, -9.366, 0.0], [0.0, 0.0, 43.2]], "symbols": "F Zn F F Zn F F Zn F F Zn F F Zn F F Zn F F Zn F F Zn F F Zn F F Zn F F Zn F F Zn F F Zn F F Zn F F Zn F F Zn F F Zn F F Zn F F Zn F F Zn F F Zn F F Zn F F Zn F F Zn F F Zn F F Zn F F Zn F F Zn F F Zn F F Zn F F Zn F F Zn F Y Sb Y Sb Y Sb Y Sb Y Sb Y Sb Y Sb Y Sb Y Sb Y Sb Y Sb Y Sb", "substrate_atoms": 96, "positions_from_the_learned_potential_A": [[-6.27, -2.96, 6.64], [-4.7, -2.38, 7.61], [-6.27, -1.31, 8.49], [-4.7, -3.71, 9.1], [-6.26, -4.68, 9.99], [-4.7, -0.94, 10.89], [-6.26, -3.27, 11.42], [-4.7, -2.34, 12.33], [-6.26, -1.42, 13.25], [-4.7, -3.76, 13.75], [-6.26, -4.68, 14.67], [-4.7, -0.92, 15.6], [-6.26, -3.26, 16.09], [-4.7, -2.34, 17.01], [-6.26, -1.42, 17.94], [-4.7, -3.76, 18.43], [-6.26, -4.68, 19.35], [-4.69, -0.86, 20.39], [-6.26, -3.22, 20.77], [-4.73, -2.36, 21.69], [-6.26, -1.41, 22.83], [-4.78, -3.8, 23.07], [-6.26, -4.87, 24.21], [-6.27, -3.21, 25.2], [-3.14, -2.96, 6.64], [-1.57, -2.38, 7.61], [-3.13, -1.31, 8.49], [-1.56, -3.71, 9.1], [-3.13, -4.68, 9.99], [-1.56, -0.94, 10.89], [-3.13, -3.27, 11.42], [-1.57, -2.34, 12.33], [-3.13, -1.42, 13.25], [-1.57, -3.76, 13.75], [-3.13, -4.68, 14.67], [-1.57, -0.92, 15.6], [-3.13, -3.26, 16.09], [-1.57, -2.34, 17.01], [-3.13, -1.42, 17.94], [-1.57, -3.76, 18.43], [-3.13, -4.68, 19.35], [-1.58, -0.86, 20.39], [-3.13, -3.29, 20.82], [-1.53, -2.36, 21.69], [-3.13, -1.54, 22.7], [-1.48, -3.8, 23.07], [-3.13, -4.49, 23.83], [-6.27, -9.34, 25.1], [-6.27, -7.64, 6.64], [-4.7, -7.06, 7.61], [-6.27, -6.0, 8.49], [-4.7, -8.39, 9.1], [-6.26, -9.36, 9.99], [-4.7, -5.62, 10.89], [-6.26, -7.96, 11.42], [-4.7, -7.02, 12.33], [-6.26, -6.1, 13.25], [-4.7, -8.44, 13.75], [-3.13, 0.0, 14.67], [-4.7, -5.61, 15.6], [-6.26, -7.95, 16.09], [-4.7, -7.02, 17.01], [-6.26, -6.1, 17.94], [-4.7, -8.44, 18.43], [-3.13, 0.0, 19.35], [-4.74, -5.59, 20.32], [-6.26, -8.13, 21.11], [-4.65, -6.98, 21.69], [-6.27, -6.29, 22.82], [-4.47, -8.39, 23.2], [-6.26, -9.04, 23.2], [-4.4, -5.59, 24.93], [-3.14, -7.64, 6.64], [-7.83, -7.06, 7.61], [-3.13, -6.0, 8.49], [-7.83, -8.39, 9.1], [-3.13, -9.36, 9.99], [-7.83, -5.62, 10.89], [-3.13, -7.96, 11.42], [-7.83, -7.02, 12.33], [-3.13, -6.1, 13.25], [-7.83, -8.44, 13.75], [0.0, 0.0, 14.67], [-7.83, -5.61, 15.6], [-3.13, -7.95, 16.09], [-7.83, -7.02, 17.01], [-3.13, -6.1, 17.94], [-7.83, -8.44, 18.43], [0.0, 0.0, 19.35], [-7.79, -5.59, 20.32], [-3.13, -7.92, 20.76], [-7.88, -6.98, 21.69], [-3.13, -6.01, 22.52], [-8.06, -8.39, 23.2], [-6.26, -0.11, 24.35], [-8.12, -5.59, 24.93], [-3.14, -9.27, 36.32], [-6.27, -9.27, 36.56], [-6.27, -9.27, 33.42], [-3.14, -9.27, 33.34], [-3.13, -9.24, 30.23], [-6.26, -9.29, 30.35], [-6.26, -9.22, 27.22], [-3.13, -9.22, 26.92], [-3.14, -3.03, 36.32], [-6.27, -3.03, 36.56], [-6.27, -3.03, 33.42], [-3.14, -3.03, 33.34], [-3.13, -3.07, 30.23], [-6.27, -2.98, 30.39], [-6.26, -3.09, 27.3], [-3.13, -2.97, 27.18], [-6.27, -6.15, 36.32], [-3.14, -6.15, 36.56], [-3.13, -6.15, 33.42], [-6.27, -6.15, 33.34], [-6.26, -6.15, 30.32], [-3.13, -6.17, 30.27], [-3.13, -6.0, 26.86], [-6.26, -6.17, 27.38]], "relaxed_positions_A": [[-6.27, -2.96, 6.64], [-4.7, -2.38, 7.61], [-6.27, -1.31, 8.49], [-4.7, -3.71, 9.1], [-6.26, -4.68, 9.99], [-4.7, -0.94, 10.89], [-6.26, -3.27, 11.42], [-4.7, -2.34, 12.33], [-6.26, -1.42, 13.25], [-4.7, -3.76, 13.75], [-6.26, -4.68, 14.67], [-4.7, -0.92, 15.6], [-6.26, -3.26, 16.09], [-4.7, -2.34, 17.01], [-6.26, -1.42, 17.94], [-4.7, -3.76, 18.43], [-6.26, -4.68, 19.35], [-4.7, -0.9, 20.32], [-6.26, -3.23, 20.72], [-4.72, -2.41, 21.7], [-6.26, -1.39, 22.72], [-4.63, -3.75, 23.08], [-6.26, -5.31, 24.6], [-6.26, -3.39, 25.04], [-3.14, -2.96, 6.64], [-1.57, -2.38, 7.61], [-3.13, -1.31, 8.49], [-1.56, -3.71, 9.1], [-3.13, -4.68, 9.99], [-1.56, -0.94, 10.89], [-3.13, -3.27, 11.42], [-1.57, -2.34, 12.33], [-3.13, -1.42, 13.25], [-1.57, -3.76, 13.75], [-3.13, -4.68, 14.67], [-1.57, -0.92, 15.6], [-3.13, -3.26, 16.09], [-1.57, -2.34, 17.01], [-3.13, -1.42, 17.94], [-1.57, -3.76, 18.43], [-3.13, -4.68, 19.35], [-1.57, -0.9, 20.32], [-3.13, -3.23, 20.69], [-1.54, -2.41, 21.7], [-3.13, -1.45, 22.57], [-1.64, -3.75, 23.08], [-3.13, -4.11, 24.27], [-6.26, -9.36, 24.94], [-6.27, -7.64, 6.64], [-4.7, -7.06, 7.61], [-6.27, -6.0, 8.49], [-4.7, -8.39, 9.1], [-6.26, -9.36, 9.99], [-4.7, -5.62, 10.89], [-6.26, -7.96, 11.42], [-4.7, -7.02, 12.33], [-6.26, -6.1, 13.25], [-4.7, -8.44, 13.75], [-3.13, 0.0, 14.67], [-4.7, -5.61, 15.6], [-6.26, -7.95, 16.09], [-4.7, -7.02, 17.01], [-6.26, -6.1, 17.94], [-4.7, -8.44, 18.43], [-3.13, 0.0, 19.35], [-4.74, -5.63, 20.23], [-6.26, -8.09, 21.06], [-4.61, -6.86, 21.75], [-6.26, -6.25, 22.81], [-4.46, -8.36, 23.14], [-6.26, -8.97, 23.05], [-4.33, -5.79, 24.82], [-3.14, -7.64, 6.64], [-7.83, -7.06, 7.61], [-3.13, -6.0, 8.49], [-7.83, -8.39, 9.1], [-3.13, -9.36, 9.99], [-7.83, -5.62, 10.89], [-3.13, -7.96, 11.42], [-7.83, -7.02, 12.33], [-3.13, -6.1, 13.25], [-7.83, -8.44, 13.75], [0.0, 0.0, 14.67], [-7.83, -5.61, 15.6], [-3.13, -7.95, 16.09], [-7.83, -7.02, 17.01], [-3.13, -6.1, 17.94], [-7.83, -8.44, 18.43], [0.0, 0.0, 19.35], [-7.79, -5.63, 20.23], [-3.13, -7.89, 20.73], [-7.92, -6.86, 21.75], [-3.13, -5.87, 22.44], [-8.07, -8.36, 23.14], [-6.26, -0.11, 24.23], [-8.2, -5.79, 24.82], [-3.14, -9.36, 36.15], [-6.27, -9.36, 36.39], [-6.26, -9.36, 33.24], [-3.13, -9.36, 33.16], [-3.13, -9.33, 30.1], [-6.26, -9.38, 30.14], [-6.26, -9.32, 27.04], [-3.13, -9.34, 26.78], [-3.14, -3.11, 36.15], [-6.27, -3.11, 36.39], [-6.26, -3.12, 33.24], [-3.13, -3.11, 33.16], [-3.13, -3.15, 30.04], [-6.26, -3.08, 30.18], [-6.26, -3.12, 27.11], [-3.13, -3.08, 26.84], [-6.27, -6.24, 36.15], [-3.13, -6.24, 36.39], [-3.13, -6.24, 33.24], [-6.26, -6.23, 33.16], [-6.26, -6.23, 30.14], [-3.13, -6.25, 30.07], [-3.13, -6.19, 26.72], [-6.26, -6.26, 27.19]], "largest_force_eV_per_A": 0.074}, "notes_on_the_results": {"warnings": ["The Fermi level has reached r²SCAN's own conduction band, whose carriers hold it back, so the barriers are less sure. The edges are read just behind the relaxed atoms.", "YSb has few states at its Fermi level, which its faces, strain or doping can therefore move, and it's calculated without spin–orbit coupling.", "The joined cell has rearranged, moving an atom of F in ZnF₂ by 2.9 Å, and another search could end elsewhere.", "The crystals have begun to react or mix, and the values include that. These atoms have lost at least half of their shortest bonds to their own crystal, and are bonded to the other: 2 F of ZnF₂ (from Zn to Y)."]}, "run_times": ["structure search with the learned potential PET-MAD and D3 (120 atoms): 275 s on 16 vCPUs (AMD EPYC).", "r²SCAN+rVV10 potentials and edges of a bulk crystal in our DFT code (6 atoms): 5 s on 16 vCPUs (AMD EPYC).", "HSE06 band edges of a bulk crystal in our DFT code (6 atoms): 7 s on 16 vCPUs (AMD EPYC).", "r²SCAN+rVV10 relaxation of a slab in our DFT code, 3 runs (24 to 120 atoms): 31 to 258 s each on 16 vCPUs (AMD EPYC).", "r²SCAN+rVV10 single point of a slab in our DFT code, 2 runs (96 to 120 atoms): 142 to 465 s each on 60 vCPUs (Intel Xeon).", "r²SCAN+rVV10 single point of a slab in our DFT code (24 atoms): 45 s on 16 vCPUs (AMD EPYC)."]}